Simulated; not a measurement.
{"material": "P6₃/mmc Tb(10-10) on F-43m GaAs(100)", "family": "metals on semiconductors and insulators", "design": {"substrate": "GaAs", "film": "Tb", "fit": 1}, "method": "One abrupt interface between two stoichiometric slabs in vacuum, at 0 K, with the film strained to the substrate. Indices are on the axes of each space group's standard setting. Each crystal was relaxed beforehand in r²SCAN+rVV10 in VASP. The learned potential PET-MAD ranked its faces and endings, and with D3 chose the arrangement, and but for magnetic metals and some other magnets set the film's thinning and inner displacements and each slab's far face, which DFT holds as they are. r²SCAN+rVV10 in our DFT code (PAW, 480 eV, dipole correction) relaxed up to 6 Å on each side of the interface, and the same atoms of each slab alone, for up to three pairs of endings. The values are those of the pair with the highest work of separation less the cost of its two cuts, which is the potential's less what the bare slabs gain in DFT. That pair's bare substrate is then looked up in a table, made once beforehand, of the slabs that this library's calculations relaxed for the same cut of that face. The lowest in the same cell and on the same k-mesh is taken, unless one on another mesh, or in a smaller cell that tiles this one, is clearly lower. Any with more paired anions is passed over. The table's slab is run as it stands, in this cell and on this k-mesh, and here it's 0.42 J/m² lower than the search's own. So the work of separation, the substrate's bare levels and the dipole are that slab's. The bare film is the search's own, and may not be its lowest. The field that carries the joined cell's band edges to the interface is still fitted with the search's own slab. Band edges are those of the unstrained bulk crystals in HSE06, plus any spin–orbit shift, lined up by the atoms' potentials in each slab's middle, and followed to the interface along any field there. The spin–orbit shifts of GaAs are from r²SCAN in VASP.", "check_against_measurements": {"summary": "The barriers were compared with published measurements on 249 pairs, whatever face was measured and with a pair's two barriers related by its measured gap, and were 0.45 eV off for electrons and 0.53 for holes (root mean square), with the largest misses on wide gaps. Their differences between two substrates under one metal beat predicting none, though for electrons only narrowly without the gaps of over 5 eV, but those between two metals on one substrate didn't: they were 0.44 eV off against 0.38, though 70% of those measured at 0.2 eV or more had the right sign. The works were compared with those of 62 pairs, mostly from liquid drops on ceramics or glass and then raised by 28% (the median by which the solid metals' calculated surface energies exceed their liquids' measured surface tensions), and were 0.76 J/m² too high on average, most of all on nitrides, SiC and diamond, and their differences were worse than predicting none (1.04 against 0.54 J/m²). The dipole is unchecked. Where two metals' barriers were calculated to differ by 0.65 eV or more, the measured difference was typically a third of that, so a ranking of metals is the calculation's, and may not hold in real contacts. The 25 electron barriers that were calculated at 0.6 eV or less, with 1.5 eV or more for holes, were 0.5 eV too low on average. About a fifth of the library was added after this comparison: most of its magnets, ordered alloys and semimetals, every crystal of over 24 atoms, and those with Pr, Nd or a noble gas. Eleven electron barriers with those metals, seven of them Cr's, were then 0.77 eV off, or 0.43 without Cr on BN, which was 2.2 eV too low. Three more were stopped unfinished.", "properties": {"electron barrier": {"bar": "missed, with an error in a change of substrate of 0.63 eV, against a bar of 0.40 and 1.31 for predicting no change", "least_change_taken_as_resolved": "0.65 eV"}, "hole barrier": {"bar": "missed, with an error in a change of substrate of 0.80 eV, against a bar of 0.40 and 1.71 for predicting no change", "least_change_taken_as_resolved": "0.8 eV"}}, "failed": {"a barrier's change between two metals on one substrate": "an error of 0.44 eV, against a bar of 0.40 and 0.38 for predicting no change", "work of separation": "an error in a change of 1.04 J/m², against a bar of 0.45 and 0.54 for predicting no change"}}, "known_limit": "Against measurements of liquid metals on crystals with a gap, this method's works of separation did worse than predicting no change. They are those of ideal, clean faces, and can be many times the measured ones, above all on diamond, SiC and nitrides. Where our DFT code holds a lanthanide's 4f shell in the core, it uses pslibrary's PAW files with an added f projector. That projector was set by agreement with VASP, so a repeat in VASP isn't wholly independent. Our DFT code often warns that a k-mesh, which is shifted off Γ, lacks the crystal's symmetry. For 107 bulk crystals with that warning, the HSE06 gaps were within 0.1 eV of VASP's. Its effect on the slabs is untested.", "warnings": ["The 4f electrons of Tb are held in the core, as for a trivalent atom, by pslibrary's PAW files with an added f projector that was set by agreement with VASP.", "Nothing tests how far the two crystals would react in time, or whether this interface could be grown. Other faces, endings or oxygen contents can give very different values."], "caution": "Some of these results are doubtful; see the notes after them.", "substrate": {"formula": "GaAs", "space_group": "F-43m", "lattice_lengths_A": [5.65, 5.65, 5.65], "face": "(100)", "cells_in_the_ending": 2, "outer_planes_before_relaxing": "As, Ga₂ at 1.4 Å, As₂ at 2.8 Å", "on_the_relaxed_bare_face": "each element's outermost atom lies at a depth of 0.0 Å for As and 1.4 Å for Ga", "hse06_gap_eV": 1.31, "r2scan_rvv10_gap_without_spin_orbit_coupling_eV": 1.02, "spin_orbit_coupling_included": true, "bare_ionisation_energy_eV": null, "bare_electron_affinity_eV": null}, "film": {"formula": "Tb", "space_group": "P6_3/mmc", "lattice_lengths_A": [3.636, 3.636, 5.632], "face": "(10-10)", "cells_in_the_ending": 1, "outer_planes_before_relaxing": "Tb, Tb at 1.0 Å", "note": "The lattice lengths are the unstrained crystal's, and the bare levels the strained film's.", "bare_work_function_eV": 3.36}, "fit": "3 cells of Tb(10-10) on 4 of GaAs(100), with [0001] along [001], in 63.8 Å² and 88 atoms; the film is strained by +3.6% and +0.3% in the plane and −1.2% along its normal", "values": {"electron_barrier_eV": 0.7, "hole_barrier_eV": 0.61, "work_of_separation_J_per_m2": 2.6, "shortest_distance_across_A": 2.79, "interface_dipole_eV": null}, "standard_errors": {}, "definitions": {"electron_barrier_eV": "The substrate's conduction edge less the Fermi level.", "hole_barrier_eV": "The Fermi level less the substrate's valence edge.", "work_of_separation_J_per_m2": "The energy to part the interface into two relaxed slabs, with the film still strained.", "shortest_distance_across_A": "The shortest distance between an atom of the substrate and one of the film.", "interface_dipole_eV": "How far joining raises the film's levels against the substrate's, from where a common vacuum level puts them."}, "search": ["the learned potential PET-MAD, with D3's dispersion, relaxed 32 placings of 2 pairs of endings, and has a work of separation of 2.99 J/m² for this one, against its own bare slabs", "GaAs(100) is made neutral by a partly filled outer plane, and ends, before relaxing and in 2 cells of its face, in As, Ga₂ at 1.4 Å, As₂ at 2.8 Å", "Tb ends, before relaxing and in one cell of its face, in Tb, Tb at 1.0 Å", "the potential has no spin, and was given Y in place of Tb"], "other_endings": null, "bonding": "shortest distance across 2.79 Å (Tb–As, the film's atom first); contacts within 1.17 times their covalent radii and 0.7 Å of both atoms' shortest: Tb–As 15.7 per nm² at 2.79–3.38 Å, Tb–Ga 12.5 per nm² at 2.90–3.32 Å", "structure": {"cell_A": [[3.995, 3.995, 0.0], [-7.99, 7.99, 0.0], [0.0, 0.0, 48.0]], "symbols": "As Ga Ga As As Ga Ga As As Ga Ga As As Ga Ga As As Ga Ga As As Ga Ga As As Ga Ga As As Ga Ga As As Ga Ga As As Ga Ga As As Ga Ga As As Ga Ga As As Ga Ga As As Ga Ga As As Ga Ga As As Ga Ga As Tb Tb Tb Tb Tb Tb Tb Tb Tb Tb Tb Tb Tb Tb Tb Tb Tb Tb Tb Tb Tb Tb Tb Tb", "substrate_atoms": 64, "positions_from_the_learned_potential_A": [[0.0, 5.97, 6.99], [-1.5, 5.99, 8.77], [1.49, 5.99, 8.78], [-2.0, 3.99, 10.1], [2.0, 3.99, 10.1], [-4.0, 4.02, 11.53], [-0.0, 3.97, 11.53], [0.0, 5.99, 12.95], [-0.0, 2.0, 12.95], [-2.0, 5.99, 14.36], [-2.0, 2.0, 14.36], [-2.0, 3.99, 15.77], [2.0, 3.99, 15.77], [0.0, 0.0, 17.19], [0.0, 3.99, 17.19], [0.0, 5.99, 18.6], [-0.0, 2.0, 18.6], [-2.0, 5.99, 20.01], [-2.0, 2.0, 20.01], [-2.0, 3.99, 21.42], [2.0, 3.99, 21.42], [0.0, 0.0, 22.83], [0.0, 3.99, 22.83], [0.0, 5.99, 24.23], [0.11, 1.97, 24.23], [-5.96, 9.99, 25.81], [2.1, 5.88, 25.53], [-2.0, 4.0, 26.67], [2.03, 4.08, 27.19], [0.05, 0.19, 28.8], [-0.27, 4.64, 28.16], [-0.37, 2.61, 29.69], [-3.99, 9.97, 6.99], [-5.49, 9.98, 8.77], [-2.5, 9.98, 8.78], [-5.99, 7.99, 10.1], [-2.0, 7.99, 10.1], [-0.0, 0.02, 11.53], [-4.0, 7.97, 11.53], [-3.99, 9.99, 12.95], [-3.99, 5.99, 12.95], [-5.99, 9.99, 14.36], [-5.99, 5.99, 14.36], [-5.99, 7.99, 15.77], [-2.0, 7.99, 15.77], [-3.99, 3.99, 17.19], [-3.99, 7.99, 17.19], [-3.99, 9.99, 18.6], [-3.99, 5.99, 18.6], [2.0, 2.0, 20.01], [-5.99, 5.99, 20.01], [-5.99, 7.99, 21.42], [-2.0, 7.99, 21.42], [-3.99, 3.99, 22.83], [-3.99, 7.99, 22.83], [-4.0, 9.99, 24.31], [-4.12, 6.01, 24.23], [-2.1, 6.11, 25.51], [-2.05, 10.0, 25.8], [-5.99, 7.99, 27.28], [-2.05, 7.92, 27.17], [0.24, 7.38, 28.13], [-4.05, 7.8, 28.81], [-3.62, 5.36, 29.69], [-3.31, 5.34, 41.01], [0.02, 6.01, 40.01], [-4.64, 6.67, 38.02], [-1.31, 7.34, 37.02], [-3.3, 5.32, 34.85], [0.01, 6.0, 33.7], [-4.7, 6.7, 31.87], [-1.52, 7.29, 30.4], [-5.97, 8.01, 41.01], [-2.65, 8.67, 40.01], [0.68, 1.35, 38.02], [-3.98, 10.0, 37.02], [-5.98, 8.0, 34.91], [-2.64, 8.66, 33.85], [0.74, 1.28, 31.86], [-3.97, 9.99, 30.87], [-0.65, 2.68, 41.01], [2.68, 3.35, 40.01], [-1.98, 4.01, 38.02], [1.35, 4.67, 37.02], [-0.67, 2.69, 34.85], [2.66, 3.35, 33.85], [-1.98, 3.99, 31.62], [1.54, 4.68, 30.4]], "relaxed_positions_A": [[0.0, 5.97, 6.99], [-1.5, 5.99, 8.77], [1.49, 5.99, 8.78], [-2.0, 3.99, 10.1], [2.0, 3.99, 10.1], [-4.0, 4.02, 11.53], [-0.0, 3.97, 11.53], [0.0, 5.99, 12.95], [0.0, 2.0, 12.95], [-2.0, 5.99, 14.36], [-2.0, 2.0, 14.36], [-2.0, 3.99, 15.77], [2.0, 3.99, 15.77], [0.0, 0.0, 17.19], [0.0, 3.99, 17.19], [0.0, 5.99, 18.6], [0.0, 2.0, 18.6], [-2.0, 5.99, 20.01], [-2.0, 2.0, 20.01], [-2.0, 3.99, 21.42], [2.0, 3.99, 21.42], [0.0, 0.0, 22.83], [0.0, 3.99, 22.83], [0.0, 5.99, 24.24], [0.11, 1.98, 24.23], [-5.96, 10.0, 25.8], [2.1, 5.88, 25.54], [-1.99, 4.0, 26.68], [2.04, 4.07, 27.19], [0.08, 0.18, 28.79], [-0.25, 4.66, 28.18], [-0.37, 2.59, 29.64], [-3.99, 9.97, 6.99], [-5.49, 9.98, 8.77], [-2.5, 9.98, 8.78], [-5.99, 7.99, 10.1], [-2.0, 7.99, 10.1], [-0.0, 0.02, 11.53], [-4.0, 7.97, 11.53], [-3.99, 9.99, 12.95], [-3.99, 5.99, 12.95], [-5.99, 9.99, 14.36], [-5.99, 5.99, 14.36], [-5.99, 7.99, 15.77], [-2.0, 7.99, 15.77], [-3.99, 3.99, 17.19], [-3.99, 7.99, 17.19], [-3.99, 9.99, 18.6], [-3.99, 5.99, 18.6], [2.0, 2.0, 20.01], [-5.99, 5.99, 20.01], [-5.99, 7.99, 21.42], [-2.0, 7.99, 21.42], [-3.99, 3.99, 22.83], [-3.99, 7.99, 22.83], [-4.0, 9.99, 24.3], [-4.11, 6.01, 24.22], [-2.1, 6.1, 25.53], [-2.04, 9.99, 25.79], [-5.99, 7.99, 27.23], [-2.07, 7.92, 27.18], [0.22, 7.36, 28.13], [-4.08, 7.8, 28.81], [-3.61, 5.39, 29.64], [-3.31, 5.32, 40.94], [0.01, 5.99, 39.94], [-4.65, 6.66, 37.95], [-1.32, 7.32, 36.95], [-3.29, 5.29, 34.8], [0.01, 5.99, 33.72], [-4.7, 6.7, 31.86], [-1.51, 7.33, 30.46], [-5.98, 7.99, 40.94], [-2.65, 8.65, 39.94], [0.68, 1.33, 37.95], [-3.98, 9.98, 36.95], [-5.98, 7.99, 34.86], [-2.61, 8.62, 33.86], [0.74, 1.28, 31.85], [-3.98, 9.98, 30.95], [-0.65, 2.66, 40.94], [2.68, 3.33, 39.94], [-1.98, 3.99, 37.95], [1.35, 4.66, 36.95], [-0.68, 2.69, 34.8], [2.64, 3.35, 33.85], [-1.98, 3.99, 31.59], [1.54, 4.63, 30.47]], "largest_force_eV_per_A": 0.017}, "notes_on_the_results": {"warnings": ["The slab of GaAs carries a field, by which its levels are put 0.13 eV higher at the interface than in its middle. The values are less sure for that.", "Alone, the slab of GaAs has states deep in its gap, as a face that isn't fully reconstructed does. Its bare levels, the dipole and the work may therefore be far from a real surface's, and so may the line-up where the crystals hardly bond.", "Alone, the slab of GaAs has rearranged, moving an atom of As by 4.2 Å. Its bare levels are that slab's, and the work is measured against it.", "The method joins the film to the table's slab again only where under 0.5 J/m² of work is left, so this joined cell is the search's own, and may not be the lowest. A lower one would have a higher work, and could have another line-up and dipole.", "The comparison with measurements had each search's own bare slabs and joined cell, so it doesn't test a work that is found this way."], "why_null": "Values of bare_ionisation_energy_eV, bare_electron_affinity_eV, interface_dipole_eV and other_endings that aren't known to be sound are left out."}, "run_times": ["structure search with the learned potential PET-MAD and D3 (88 atoms): 175 s on 16 vCPUs (AMD EPYC).", "r²SCAN+rVV10 potentials and edges of a bulk crystal in our DFT code (2 atoms): 9 s on 16 vCPUs (Intel Xeon).", "HSE06 band edges of a bulk crystal in our DFT code (2 atoms): 11 s on 16 vCPUs (Intel Xeon).", "r²SCAN+rVV10 relaxation of a slab in our DFT code, 5 runs (24 to 88 atoms): 62 to 592 s each on 16 vCPUs (AMD EPYC, Intel Xeon).", "r²SCAN+rVV10 single point of a slab in our DFT code, 5 runs (24 to 88 atoms): 38 to 309 s each on 16 vCPUs (AMD EPYC, Intel Xeon).", "r²SCAN+rVV10 single point of the table's slab in our DFT code (64 atoms): 183 s on 16 vCPUs (Intel Xeon).", "HSE06 band edges of GaAs, at listed points and over the zone, in our DFT code (2 atoms): 12 s on 16 vCPUs (AMD EPYC)."]}